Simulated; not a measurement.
{"film": "amorphous Ga–Zn oxide (Ga:Zn = 2:1)", "defect": "one added Cl", "series": "Added Cl atoms in amorphous Ga–Zn oxide (Ga:Zn = 2:1), from site to site", "method": "Plane-wave PAW DFT in our DFT code, at the one k-point (¼, ¼, ¼) and at the film's own fixed lattice. r²SCAN found the structures, with the middle of a smooth cutoff at 330 eV in the searches and then at 540 eV. HSE06, DD-PBE0 and HISS are single points at those structures, at 510 eV. DD-PBE0 has 1/ε∞ = 0.313 of exact exchange, by the film's calculated ε∞, and HISS is a double range-separated hybrid. An even number of electrons was relaxed without spin, and then tested for a lower magnetic state in r²SCAN, but not in the hybrids. \"HSE06, relaxed\" is no single point, but has each structure converged again in HSE06. At each charge DFT relaxed starting structures about the site. Where a first round of those gave a form of the wanted sort, with an even number of electrons, a learned potential proposed more. The lowest form of that sort was taken, which needn't be the lowest in the cell. Where hops were searched, it then settled, step by step, into any lower minimum that it reaches with its charge kept, either over less than 0.2 eV or, if that minimum is no hop away, by a way no higher than its lowest hop. The film wasn't annealed about it. Only the ion Cl⁻ was searched, between the film's atoms or in the place of an O that it pushes out. The first starts lay within about 3.5 Å of the chosen O, and were followed wherever they relaxed to. A hop moves the defect by over 1.5 Å, or changes which anions are bonded to each other. It keeps its charge all the way, and in r²SCAN has a barrier back of at least 0.15 eV. Ways on which the charge leaves for a band weren't aimed at, and don't count. A move of under 2.5 Å counts only if the ion both loses a metal and gains one. Changing places with an O was hardly searched. A hop may only cross the void that it's in, and leaving that can take several times as much, so the lowest doesn't show how mobile it is. A hop's barrier is r²SCAN's highest saddle over the start, with no zero-point energy or correction for images. Where it has several, those within 0.1 eV of that one were tested too, and some lower ones, as where its prefactor is large. Its rate adds the waiting time over any of them that lengthens the wait by a quarter or more in some method. An untested one may still be the slowest. A rate is along that one way, and counts no time in any minimum but the start. A hop's end may fall further. A single hop may be undone, so these aren't the activation energies of diffusion. Climbing-image nudged elastic bands (NEBs) ran towards the likeliest neighbouring minima. A saddle was sought at each hump, and any that converged was relaxed down both sides, until saddles, or NEBs with no hump, joined the two ends, or a few rounds had run. The lowest hops found are given, with each sort of end in turn. Rates are from harmonic transition-state theory with quantum modes and no thermal expansion, times Skodje and Truhlar's tunnelling factor for a parabolic barrier. A prefactor is one saddle's rate divided by exp(−barrier/kT), so it includes the zero-point energy, which the barrier leaves out. Every method's rate has r²SCAN's prefactor, in which any other mode within 15 cm⁻¹ of zero counts as 15. The modes are the whole cell's, at the lower cutoff. Structures and charges are r²SCAN's. A way that was still unjoined after a few rounds of NEBs was dropped, unless those put it under every joined hop, in which case more were run. In, Ga and Zn count as bonded to O, F or N within 2.65, 2.35 and 2.5 Å, and to Cl within 0.35 more. Two anions are bonded within 2.1 Å, or 2.3 with Cl. A metal's count of O leaves out an added O₂. Its bond to O is broken or made if it passes that length by 0.15 Å on both sides.", "film's_making": "The film is modelled by 8 cubic, periodic and stoichiometric cells of 168 atoms, with no surface and no hydrogen of their own. A learned potential cooled each from a melt, at 10 K/ps from 1,900 to 700 K, at no pressure. r²SCAN relaxed the cells to zero pressure, though a cube keeps a shear stress of about 1 GPa, and aged them: it put a vacancy (neutral, and +2) or a proton at each O, or a hydride beside each metal atom, relaxed, undid that and relaxed again, and kept any form that was over 0.04 eV lower with no O–O or metal–metal bond. A wider search can still find lower ones. A sputtered or ALD film isn't made so, and its structure may differ.", "known_errors": "At 14 sites of seven such defects in two compositions, r²SCAN's search was repeated with about twice the starts and paths. Two, of F and Cl in an O's place, found lower starts and hadn't ended. Of the others' 14 lowest barriers, eight stayed within 0.05 eV, and six fell, by 3 to 23%, so a lower hop is often missed. Converged again in cells four times as large, in r²SCAN at the lower cutoff, 13 barriers moved by 0.06 eV (root mean square; 4% of their mean), and one of them by about 20%. Another, which moves 26 atoms, didn't converge there. At the same structures, 94 r²SCAN barriers, none of them O₂'s, differed in VASP by 0.05 eV (root mean square; 4% of their mean), and the oxide ion's by 9%. Against the RPA at the same structures, 131 barriers of F, Cl, N₂ and the oxide ion differed by 8% in r²SCAN, 4% in HSE06, 5% in DD-PBE0 and 14% in HISS (root mean squares, over their mean of 1.3 eV). These defects' prefactors weren't tested, and nor was the harmonic approximation.", "lab_check": "We know of no measured barrier or rate that is surely this defect's, so these values are unchecked.", "cell": {"atoms": "Ga48 Zn24 O96", "side_Å": 12.77, "film's_density_g/cm³": 5.08}, "site": "cell 2, site 156, an O that was chosen at random, apart from its cell's others", "charges": [{"charge": "−1", "start": {"it_is": "a chloride ion", "its_anions": [{"atom": "Cl", "its_metals_(and_how_many_O_each_has)": "Ga at 2.26 Å (3 O), Zn at 2.55 Å (3 O)", "Bader_charge_e": -0.66}]}, "search": "21 relaxations at neighbouring places, 27 NEBs and 30 saddles, some of which may be the same", "hops": [{"hop": "Cl moves to another place", "its_move_Å": 2.46, "its_metals": {"kept": "none", "lost": "GaZn", "gained": "GaZn"}, "saddles_on_the_way": 5, "film's_change": {"furthest_move": "Cl by 2.46 Å", "move_over_0.5_Å": "1 Cl, 7 O and 4 Ga", "bonds_broken": "5 Ga–O and 2 Zn–O", "bonds_made": "6 Ga–O"}, "saddle": {"its_unstable_mode_moves_most": "O", "its_anions": [{"atom": "Cl", "its_metals_(and_how_many_O_each_has)": "Ga at 2.41 Å (4 O), Ga at 2.52 Å (4 O)", "Bader_charge_e": -0.68}], "moving_O's_metals": "Ga at 1.81 Å (4 O), Ga at 1.82 Å (5 O)", "atoms_within_3.5_Å_of_the_moving_O_xyz": "O 0.00 0.00 0.00; Ga 1.53 -0.41 0.86; Ga -1.39 -0.29 -1.14; Ga -0.94 -1.86 1.34; O -2.42 0.81 0.15; O 0.52 -1.19 2.24; O -0.22 -1.78 -2.05; O -2.18 -1.88 -0.17; Ga -1.66 2.00 1.33; O 2.51 1.10 1.38; O -0.09 2.85 1.16; O 2.74 -1.68 0.43; O 2.69 -0.16 -1.93; O -2.21 0.66 -2.49; Ga 1.45 -1.31 -2.80; O -1.63 0.98 2.88", "imaginary_wavenumber_cm⁻¹": 155}, "end": {"it_is": "a chloride ion", "its_anions": [{"atom": "Cl", "its_metals_(and_how_many_O_each_has)": "Zn at 2.42 Å (4 O), Ga at 2.47 Å (5 O)", "Bader_charge_e": -0.69}]}, "end_over_the_start_eV": {"r²SCAN": 0.52, "HSE06": 0.53, "DD-PBE0": 0.56, "HISS": 0.69, "HSE06, relaxed": 0.51}, "barrier_eV": {"r²SCAN": 1.15, "HSE06": 1.14, "DD-PBE0": 1.18, "HISS": 1.26, "HSE06, relaxed": 1.14}, "barrier's_range_across_methods": {"eV": 0.12, "percent_of_their_mean": 11}, "zero-point_change_eV": -0.03, "other_saddles_that_slow_it": [{"over_r²SCAN's_highest_eV": {"r²SCAN": -0.11, "HSE06": -0.09, "DD-PBE0": -0.08, "HISS": -0.03}, "imaginary_wavenumber_cm⁻¹": 52, "zero-point_change_eV": -0.03, "prefactor_THz": {"100 °C": 2.0, "250 °C": 1.6, "400 °C": 1.5}}], "rates": {"100 °C": {"prefactor_THz": 3.4, "log10_of_the_rate_per_second": {"r²SCAN": -3.0, "HSE06": -2.9, "DD-PBE0": -3.4, "HISS": -4.7, "HSE06, relaxed": -2.9}, "range_in_decades": 1.8}, "250 °C": {"prefactor_THz": 2.9, "log10_of_the_rate_per_second": {"r²SCAN": 1.3, "HSE06": 1.4, "DD-PBE0": 1.0, "HISS": 0.0, "HSE06, relaxed": 1.4}, "range_in_decades": 1.4}, "400 °C": {"prefactor_THz": 2.7, "log10_of_the_rate_per_second": {"r²SCAN": 3.7, "HSE06": 3.8, "DD-PBE0": 3.5, "HISS": 2.7, "HSE06, relaxed": 3.7}, "range_in_decades": 1.1}}, "notes": ["Its rates count the other saddle given too, while the barrier and the prefactor beside them are those of r²SCAN's highest alone. A height over it is from single points at both saddles, as the search left them, with spin tested only at a narrow gap. Relaxed HSE06 takes HSE06's."]}, {"hop": "Cl moves to another place", "its_move_Å": 2.67, "its_metals": {"kept": "none", "lost": "GaZn", "gained": "Ga3"}, "saddles_on_the_way": 4, "film's_change": {"furthest_move": "Cl by 2.67 Å", "move_over_0.5_Å": "1 Cl, 5 O and 2 Ga", "bonds_broken": "5 Ga–O and 1 Zn–O", "bonds_made": "4 Ga–O"}, "saddle": {"its_unstable_mode_moves_most": "Cl", "its_anions": [{"atom": "Cl", "its_metals_(and_how_many_O_each_has)": "Ga at 2.33 Å (4 O), Ga at 2.49 Å (4 O)", "Bader_charge_e": -0.67}], "atoms_within_3.5_Å_of_the_moving_Cl_xyz": "Cl 0.00 0.00 0.00; Ga 2.17 -0.63 0.55; Ga -0.83 0.77 2.22; O -1.93 1.60 0.94; O 2.42 0.09 -1.21; Ga 1.08 0.02 -2.50; O 1.32 -1.81 1.77; O 0.33 -1.66 -2.30; O -2.49 -1.23 -0.86; O 0.90 1.35 2.52; Zn -2.92 0.60 -0.40; Ga -1.51 -2.05 -2.14; O -1.42 -1.08 2.89; Ga -1.29 3.21 0.20; Ga -0.24 -2.77 2.09", "imaginary_wavenumber_cm⁻¹": 49}, "end": {"it_is": "a chloride ion", "its_anions": [{"atom": "Cl", "its_metals_(and_how_many_O_each_has)": "Ga at 2.42 Å (5 O), Ga at 2.52 Å (5 O), Ga at 2.57 Å (4 O)", "Bader_charge_e": -0.68}]}, "end_over_the_start_eV": {"r²SCAN": 0.98, "HSE06": 0.92, "DD-PBE0": 0.91, "HISS": 0.92, "HSE06, relaxed": 0.92}, "barrier_eV": {"r²SCAN": 1.48, "HSE06": 1.45, "DD-PBE0": 1.46, "HISS": 1.46, "HSE06, relaxed": 1.46}, "barrier's_range_across_methods": {"eV": 0.02, "percent_of_their_mean": 2}, "zero-point_change_eV": 0.0, "rates": {"100 °C": {"prefactor_THz": 4.6, "log10_of_the_rate_per_second": {"r²SCAN": -7.3, "HSE06": -7.0, "DD-PBE0": -7.1, "HISS": -7.0, "HSE06, relaxed": -7.1}, "range_in_decades": 0.3}, "250 °C": {"prefactor_THz": 4.7, "log10_of_the_rate_per_second": {"r²SCAN": -1.6, "HSE06": -1.3, "DD-PBE0": -1.4, "HISS": -1.4, "HSE06, relaxed": -1.4}, "range_in_decades": 0.2}, "400 °C": {"prefactor_THz": 4.8, "log10_of_the_rate_per_second": {"r²SCAN": 1.6, "HSE06": 1.8, "DD-PBE0": 1.8, "HISS": 1.8, "HSE06, relaxed": 1.7}, "range_in_decades": 0.2}}}], "barriers_of_the_other_hops_that_were_found,_in_r²SCAN_at_the_lower_cutoff_eV": [1.95], "notes": ["r²SCAN's search also met a minimum 0.14 eV under the start, with the defect 5.3 Å away and 8 of the atoms moved by over 0.5 Å."]}], "note_on_the_runs": "A run of rough relaxations has up to four, with the time of all and the steps of the longest.", "run_times": ["rough r²SCAN relaxations of a search, in our DFT code, 6 runs (169 atoms): 82 to 706 s each on 4 vCPUs (AMD EPYC, AMD EPYC 9755).", "rough r²SCAN bands, with their saddles and descents, in our DFT code, 27 runs (169 atoms): 239 to 3,572 s each on 4 vCPUs (AMD EPYC, AMD EPYC 9755, Intel Xeon).", "r²SCAN saddle search and single point, in our DFT code, 2 runs (169 atoms): 294 to 367 s each on 8 vCPUs (AMD EPYC 9755).", "single points in HSE06, DD-PBE0, HISS, with the search for lower states, in our DFT code, 4 runs (169 atoms): 39 to 60 s each on one H100.", "HSE06 saddle search and single point, in our DFT code, 2 runs (169 atoms): 30 to 35 s each on one H100.", "r²SCAN relaxation and single point, in our DFT code, 2 runs (169 atoms): 210 to 297 s each on 8 vCPUs (AMD EPYC 9755).", "HSE06 relaxation and single point, in our DFT code, 2 runs (169 atoms): 21 to 25 s each on one H100.", "the whole cell's rough r²SCAN force constants, by finite differences, in our DFT code, 4 runs (169 atoms): 161 to 194 s each on one H100.", "single points in r²SCAN, HSE06, DD-PBE0, HISS, with the search for lower states, in our DFT code, 2 runs (169 atoms): 40 to 46 s each on one H100."]}